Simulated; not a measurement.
{"title": "Ordered monolayers of R–SO₃H (R = dodecyl) on bare rutile TiO₂(110)", "method": "Plane-wave PAW DFT in VASP 6.6.1, at 0 K with no vibrations. rev-vdW-DF2 relaxed the structures, and r²SCAN+rVV10, optB88-vdW and BEEF-vdW are single points on those. The three vdW-DFs use VASP's recommended PAW datasets at 500 eV, and r²SCAN+rVV10 harder ones at 600 eV. The single points have real-space projectors, a dipole correction and on a metal a finer mesh of k-points than the relaxations. Smearing is Gaussian, of 0.15 eV on a metal and otherwise 0.03, and energies are extrapolated to none. At each density, rigid molecules with extended chains were packed from random starts, the learned potential PET-MAD-S with D3 relaxed and varied the best of those, and DFT relaxed the lowest few. The free molecule is the lowest of up to four conformers, with its chain extended. A second search on the potential began from the lowest arrangements of the heads and their protons that it had found with ethyl tails.", "known_errors": "This kind of calculation missed our marks against measured monolayers, each of which was compared at its measured density, or else at the one with the lowest energy per molecule. For 33 layers the change of work function was off by 0.5 to 0.6 eV (69 to 87%, by the functional), mostly too negative, which is about as poor as guessing one value. Only 8 of those were measured from a clean face, and there rev-vdW-DF2 was off by 0.4 eV (56%). The tilts of 22 were off by 23° (109%), mostly too large. The thicknesses of 13 were off by 18%, and the densities of 18 by 19%, both mostly too small. The energies are unchecked. A second, harder search of 55 random layers found a packing over 0.1 eV lower for 3 of them, by up to 0.3 eV (16%). It moved their changes of work function, which depend strongly on the packing, by about 0.14 eV (12%) on average, and by up to 1.6 eV. Finer k-points moved 16 layers' energies by at most 0.02 eV (0.3% on average). The layer is a perfect crystal with at most three molecules in its cell, on a flat face. So small a cell can space the heads unevenly, which overstates a layer's crowding. A real layer has disordered chains, domains and pinholes, and may rebuild the face, as thiolates do on Cu, Ag and Au by binding adatoms. The search started from the stated form of the head, with acidic protons free to move, so another form may be lower. No barrier to forming the layer, or to its falling apart, was calculated. The energies leave out the entropy that a gas loses on binding, and any solvent, so they don't by themselves say which density forms. ", "face": {"name": "bare rutile TiO₂(110)", "made": "The slab was cut from the bulk crystal, with 3 trilayers, of which the lowest is held. Its back has split water, which stands in for the crystal below. It keeps the lattice constants of r²SCAN+rVV10, and was relaxed again in each layer's own cell.", "caveat": "Binding on this face swings with the number of layers. On the bare slab, split water is bound about 0.1 eV (8%) more strongly than the mean for six and seven layers, and NH₃ within 2% of it. The slab's highest filled level lies in its lower half, about 0.3 eV inside the upper half's gap."}, "molecule": {"formula": "C₁₂H₂₆O₃S", "smiles": "OS(=O)(=O)CCCCCCCCCCCC", "R": "dodecyl"}, "equation": "R–SO₃H → RSO₃* + H*", "notation": "* marks what is on the face, and a negative energy is downhill from the clean face and the gas. The H* is on one of the face's anions. A tilt is from the face's normal, and the thickness runs from the clean face's highest atom to each molecule's highest, both other than H, and is averaged over the cell's molecules. The change of work function is that of the vacuum level over the face, against that under the slab. It leaves out band bending.", "layers": [{"molecules_per_nm²": 5.23, "area_per_molecule_Å²": 19.1, "molecules_in_the_cell": 2, "k_points": "3×3", "energy_of_the_equation_per_molecule_eV": {"rev-vdW-DF2": -2.39, "r²SCAN+rVV10": -2.6, "optB88-vdW": -2.97, "BEEF-vdW": -1.72}, "energy_per_area_in_rev-vdW-DF2_eV_per_nm²": -12.5, "change_of_work_function_eV": {"rev-vdW-DF2": -1.17, "r²SCAN+rVV10": -1.15, "optB88-vdW": -1.17, "BEEF-vdW": -1.08}, "tilt_of_each_tail_degrees": [23, 24], "thickness_Å": 16.5, "gauche_bonds_within_the_cell's_tails": 0, "each_molecule's_bonds_to_the_face_Å": ["none", "O–Ti 2.07, O–Ti 2.13"], "packings_relaxed_with_the_potential": 476, "DFT's_other_packings_above_it_eV_per_molecule": [0.01, 0.19], "notes_on_the_results": {"doubts": ["Not every molecule has a bond to the face, going by distances.", "Protons moved as it relaxed. In each cell the molecules have given 1 to the face, where by the equation they give 2. The values are of the relaxed structure."]}}, {"molecules_per_nm²": 3.49, "area_per_molecule_Å²": 28.7, "molecules_in_the_cell": 2, "k_points": "2×3", "energy_of_the_equation_per_molecule_eV": {"rev-vdW-DF2": -2.84, "r²SCAN+rVV10": -3.11, "optB88-vdW": -3.41, "BEEF-vdW": -2.16}, "energy_per_area_in_rev-vdW-DF2_eV_per_nm²": -9.9, "change_of_work_function_eV": {"rev-vdW-DF2": -0.9, "r²SCAN+rVV10": -0.88, "optB88-vdW": -0.9, "BEEF-vdW": -0.79}, "tilt_of_each_tail_degrees": [51, 52], "thickness_Å": 11.4, "gauche_bonds_within_the_cell's_tails": 0, "each_molecule's_bonds_to_the_face_Å": ["O–Ti 1.99", "O–Ti 2.07, O–Ti 2.16"], "packings_relaxed_with_the_potential": 480, "DFT's_other_packings_above_it_eV_per_molecule": [0.03, 0.13]}, {"molecules_per_nm²": 2.61, "area_per_molecule_Å²": 38.3, "molecules_in_the_cell": 1, "k_points": "3×3", "energy_of_the_equation_per_molecule_eV": {"rev-vdW-DF2": -3.03, "r²SCAN+rVV10": -3.32, "optB88-vdW": -3.58, "BEEF-vdW": -2.4}, "energy_per_area_in_rev-vdW-DF2_eV_per_nm²": -7.9, "change_of_work_function_eV": {"rev-vdW-DF2": -0.69, "r²SCAN+rVV10": -0.68, "optB88-vdW": -0.69, "BEEF-vdW": -0.6}, "tilt_of_each_tail_degrees": [62], "thickness_Å": 9.2, "gauche_bonds_within_the_cell's_tails": 0, "each_molecule's_bonds_to_the_face_Å": ["O–Ti 2.07, O–Ti 2.09"], "packings_relaxed_with_the_potential": 239, "DFT's_other_packings_above_it_eV_per_molecule": [0.01, 0.02]}], "between_the_densities": {"molecules_per_nm²_with_the_lowest_energy_per_molecule": {"rev-vdW-DF2": 2.61, "r²SCAN+rVV10": 2.61, "optB88-vdW": 2.61, "BEEF-vdW": 2.61}, "one_density_is_within_0.05_eV_of_the_lowest_in_every_method": true, "energy_of_each_added_molecule_eV": {"from 2.61 to 3.49 per nm²": {"rev-vdW-DF2": -2.3, "r²SCAN+rVV10": -2.5, "optB88-vdW": -2.9, "BEEF-vdW": -1.4}, "from 3.49 to 5.23 per nm²": {"rev-vdW-DF2": -1.5, "r²SCAN+rVV10": -1.6, "optB88-vdW": -2.1, "BEEF-vdW": -0.8}}, "note": "An added molecule's energy is a small difference between two layers, which magnifies their errors several times."}, "structure_of_one_layer": {"molecules_per_nm²": 3.49, "cell_Å": [[-8.591, 1.743, 0.0], [1.449, -6.973, 0.0], [0.0, 0.0, 48.0]], "atoms_Å": ["O -8.49 1.58 1.39 held", "H -6.45 -4.73 1.00 held", "O -4.30 0.87 2.00 held", "H -3.32 -5.46 1.43 held", "Ti -4.76 -3.49 3.27 held", "Ti -1.66 -5.23 3.27 held", "O -1.94 0.15 3.27 held", "O -2.82 -3.64 3.27 held", "O -4.30 0.87 4.54 held", "O -8.57 1.72 5.31", "Ti -4.27 0.86 6.59", "Ti -3.55 -2.62 6.55", "O -2.39 -4.22 6.57", "O -0.89 -6.27 6.53", "O -8.59 1.76 7.86", "O -4.25 0.82 8.54", "Ti -8.58 1.71 9.79", "Ti -1.59 -5.24 9.97", "O -1.91 0.11 9.90", "O -2.81 -3.69 9.87", "O -4.31 0.82 11.13", "O -4.66 -3.65 1.39 held", "H -4.07 -2.98 1.00 held", "O -0.47 -4.36 2.00 held", "H -0.94 -3.72 1.43 held", "Ti -2.38 -1.74 3.27 held", "Ti 0.72 -3.49 3.27 held", "O -6.70 -3.33 3.27 held", "O -0.44 -1.90 3.27 held", "O -0.47 -4.36 4.54 held", "O -4.73 -3.50 5.31", "Ti -0.45 -4.38 6.61", "Ti -1.18 -0.89 6.58", "O -0.00 -2.48 6.58", "O -7.10 -2.78 6.53", "O -4.74 -3.49 7.86", "O -0.44 -4.41 8.54", "Ti -4.73 -3.52 9.76", "Ti -7.91 -1.81 9.90", "O -6.65 -3.34 9.84", "O -0.37 -1.90 9.81", "O -0.44 -4.37 11.08", "O -2.28 -1.90 1.39 held", "H -1.69 -1.24 1.00 held", "O -6.68 -0.87 2.00 held", "H -7.15 -0.23 1.43 held", "Ti 0.00 0.00 3.27 held", "Ti -5.49 0.00 3.27 held", "O -4.32 -1.59 3.27 held", "O -5.20 -5.38 3.27 held", "O -6.68 -0.87 4.54 held", "O -2.35 -1.76 5.32", "Ti -6.66 -0.90 6.58", "Ti -5.93 -4.39 6.52", "O -6.22 1.01 6.57", "O -4.71 -1.04 6.53", "O -2.36 -1.76 7.89", "O -6.63 -0.92 8.52", "Ti -2.36 -1.79 9.86", "Ti -5.49 -0.01 9.72", "O -4.27 -1.64 9.93", "O -5.17 -5.43 9.75", "O -6.63 -0.87 11.11", "O -4.07 -0.95 13.01", "S -2.68 -1.41 13.18", "O -1.81 -0.46 13.86", "O -2.12 -1.83 11.84", "C -2.70 -2.93 14.11", "C -1.34 -3.29 14.69", "C -1.43 -4.59 15.48", "C -0.18 -4.86 16.32", "C -0.24 -6.20 17.05", "C 0.95 -6.45 17.97", "C 0.91 -7.83 18.64", "C 2.08 -8.08 19.59", "C 2.03 -9.46 20.24", "C 3.19 -9.72 21.20", "C 3.16 -11.11 21.84", "C 4.33 -11.35 22.79", "H -3.44 -2.76 14.91", "H -3.09 -3.69 13.42", "H -1.00 -2.47 15.35", "H -0.59 -3.39 13.88", "H -1.58 -5.44 14.78", "H -2.31 -4.56 16.15", "H 0.71 -4.83 15.67", "H -0.06 -4.04 17.06", "H -0.31 -7.01 16.30", "H -1.17 -6.25 17.65", "H 0.99 -5.67 18.75", "H 1.89 -6.35 17.39", "H 0.90 -8.61 17.85", "H -0.04 -7.94 19.19", "H 3.03 -7.97 19.04", "H 2.09 -7.31 20.37", "H 2.03 -10.24 19.45", "H 1.07 -9.58 20.78", "H 4.15 -9.59 20.66", "H 3.18 -8.95 22.00", "H 2.20 -11.24 22.37", "H 3.17 -11.87 21.04", "H 4.32 -10.63 23.63", "H 4.29 -12.37 23.23", "H 5.29 -11.25 22.27", "O -6.93 -5.10 11.85", "S -6.13 -4.09 12.62", "O -6.84 -2.86 12.93", "O -4.84 -3.82 11.90", "C -5.83 -4.84 14.21", "C -5.00 -6.12 14.27", "C -4.90 -6.58 15.73", "C -3.95 -7.77 15.93", "C -3.85 -8.23 17.38", "C -2.84 -9.38 17.56", "C -2.69 -9.87 19.00", "C -1.68 -11.02 19.13", "C -1.51 -11.52 20.57", "C -0.51 -12.67 20.69", "C -0.34 -13.18 22.12", "C 0.68 -14.31 22.24", "H -5.38 -4.02 14.80", "H -6.86 -5.01 14.57", "H -3.99 -5.94 13.86", "H -5.47 -6.90 13.65", "H -5.91 -6.84 16.10", "H -4.54 -5.74 16.36", "H -4.29 -8.60 15.29", "H -2.95 -7.48 15.57", "H -4.84 -8.55 17.75", "H -3.54 -7.38 18.02", "H -1.85 -9.06 17.18", "H -3.16 -10.23 16.93", "H -3.67 -10.19 19.39", "H -2.37 -9.02 19.64", "H -2.01 -11.86 18.49", "H -0.70 -10.69 18.74", "H -2.50 -11.85 20.96", "H -1.18 -10.69 21.21", "H -0.84 -13.51 20.04", "H 0.47 -12.35 20.29", "H -0.04 -12.34 22.77", "H -1.32 -13.52 22.51", "H 1.67 -13.99 21.90", "H 0.77 -14.67 23.28", "H 0.38 -15.17 21.61", "H -4.16 0.21 11.93", "H -6.42 -1.43 11.91"]}, "run_times": ["rev-vdW-DF2 relaxation of a molecule in VASP, with the learned potential PET-MAD-S choosing the steps, 3 runs (42 atoms): 428 to 532 s each on 32 vCPUs (AMD EPYC, Intel Xeon).", "single points of a molecule in VASP, in rev-vdW-DF2, optB88-vdW, BEEF-vdW (42 atoms): 502 s on 32 vCPUs (AMD EPYC).", "single points of a molecule in VASP, in r²SCAN+rVV10 (42 atoms): 347 s on 32 vCPUs (AMD EPYC).", "search over packings with the learned potential PET-MAD-S and D3, 12 runs (66 to 147 atoms): 676 to 1,861 s each on 32 vCPUs (AMD EPYC, Intel Xeon).", "rev-vdW-DF2 relaxation in VASP, with the learned potential PET-MAD-S choosing the steps, 12 runs (63 to 147 atoms): 604 to 3,044 s each on 32 vCPUs (AMD EPYC, Intel Xeon).", "rev-vdW-DF2 relaxation in VASP, with the learned potential PET-MAD-S choosing the steps, 4 runs (42 atoms): 791 to 1,228 s each on 16 vCPUs (AMD EPYC).", "single points in VASP, in rev-vdW-DF2, optB88-vdW, BEEF-vdW, 4 runs (63 to 147 atoms): 487 to 906 s each on 32 vCPUs (AMD EPYC, Intel Xeon).", "single points in VASP, in r²SCAN+rVV10, 5 runs (42 to 147 atoms): 709 to 2,543 s each on 32 vCPUs (AMD EPYC, Intel Xeon).", "single points in VASP, in rev-vdW-DF2, with spin, 3 runs (84 to 147 atoms): 470 to 1,084 s each on 32 vCPUs (AMD EPYC, Intel Xeon).", "single points in VASP, in rev-vdW-DF2, optB88-vdW, BEEF-vdW (42 atoms): 888 s on 16 vCPUs (AMD EPYC).", "search over packings with the learned potential PET-MAD-S and D3, 6 runs (54 to 84 atoms): 268 to 460 s each on 16 vCPUs (AMD EPYC, Intel Xeon)."]}